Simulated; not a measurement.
{"formula": "Y8NiAu2", "space_group": "C2/m", "property": "Bader charges", "method": {"name": "r²SCAN, with Bader's analysis of the density", "program": "our DFT code", "known_error": "In our tests on over 100 crystals, our DFT code's and VASP's mean charges of an element differed by 0.01 e in the median, and by about 0.3 e at most, in perchlorates, where our DFT code's match a calculation with all the electrons."}, "notes": ["Sites are numbered by element in the order of the structure's list, and are given only where an element's atoms differ by 0.05 e or more.", "A Bader charge is not an oxidation state: in a salt it's usually smaller, and in an alloy it also counts how the atoms share the space.", "Our own script averages the atoms' charges, and gives any maximum of the density on a bond between two like atoms of a non-metal or metalloid to those atoms.", "Electrons between the atoms, as in an electride, count as an atom's unless the density has a maximum there.", "The values leave out spin–orbit coupling.", "The remaining notes are on the crystal's structure and ground state.", "r²SCAN can give a metal moments that are too large, or that the real one lacks, and can choose the wrong order."], "values": {"mean_charges_e": {"Y": 1.15, "Ni": -3.03, "Au": -3.07}, "charges_of_unlike_sites_e": {"Y1": 0.84, "Y2": 1.37, "Y3": 1.24, "Y4": 1.12}, "mean_basin_volumes_Å3": {"Y": 21.3, "Ni": 39.5, "Au": 41.9}}, "structure": {"cell": {"a": 17.559, "b": 5.119, "c": 6.799, "beta": 105.88}, "sites": [["Y", "4i", 0.089, 0, 0.438], ["Y", "4i", 0.1615, 0, 0.9683], ["Y", "4i", 0.297, 0, 0.6833], ["Y", "4i", 0.4689, 0, 0.2096], ["Ni", "2a", 0, 0, 0], ["Au", "4i", 0.3126, 0, 0.2757]], "relaxed_in": "r²SCAN", "starting_structure": "a guess, made by putting other elements into a known structure and scaling its cell"}, "ground_state": {"method": "r²SCAN", "program": "our DFT code", "energy_above_hull_meV_per_atom": 62, "magnetic_order": "antiferromagnetic"}, "run_times": {"this_property": ["Our DFT code, r²SCAN single point with Bader charges, with its SCF unconverged (22 atoms, 160 k-points, spin-polarised): 9.4 min on 16 vCPUs (AMD EPYC).", "Our DFT code, r²SCAN single point with Bader charges (22 atoms, 160 k-points, spin-polarised): 11 min on 32 vCPUs (AMD EPYC).", "Together these used 8.3 vCPU-hours."]}}